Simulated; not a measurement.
{"material": "Pbcn Mo₂C(010) on Fm-3m Li₃Sb(111)", "family": "metals on semiconductors and insulators", "design": {"substrate": "Li3Sb", "film": "Mo2C", "fit": 1}, "method": "One abrupt interface between two stoichiometric slabs in vacuum, at 0 K, with the film strained to the substrate. Indices are on the axes of each space group's standard setting. Each crystal was relaxed beforehand in r²SCAN+rVV10 in VASP. The learned potential PET-MAD ranked its faces and endings, and with D3 chose the arrangement, and but for magnetic metals and some other magnets set the film's thinning and inner displacements and each slab's far face, which DFT holds as they are. r²SCAN+rVV10 in our DFT code (PAW, 480 eV, dipole correction) relaxed up to 6 Å on each side of the interface, and the same atoms of each slab alone, for up to three pairs of endings. The values are those of the pair whose joined cell has the lowest energy in that DFT, once their unlike far faces are allowed for. The joined cells have the same atoms, and what one far face costs more than another is taken from single points of the same method, on slabs as wide as one repeat of the ending, which have those far faces, as the potential relaxed them, under the same top. Band edges are those of the unstrained bulk crystals in HSE06, plus any spin–orbit shift, lined up by the atoms' potentials in each slab's middle, and followed to the interface along any field there. The spin–orbit shifts of Li₃Sb are from r²SCAN in VASP.", "check_against_measurements": {"summary": "The barriers were compared with published measurements on 249 pairs, whatever face was measured and with a pair's two barriers related by its measured gap, and were 0.45 eV off for electrons and 0.53 for holes (root mean square), with the largest misses on wide gaps. Their differences between two substrates under one metal beat predicting none, though for electrons only narrowly without the gaps of over 5 eV, but those between two metals on one substrate didn't: they were 0.44 eV off against 0.38, though 70% of those measured at 0.2 eV or more had the right sign. The works were compared with those of 62 pairs, mostly from liquid drops on ceramics or glass and then raised by 28% (the median by which the solid metals' calculated surface energies exceed their liquids' measured surface tensions), and were 0.76 J/m² too high on average, most of all on nitrides, SiC and diamond, and their differences were worse than predicting none (1.04 against 0.54 J/m²). The dipole is unchecked. Where two metals' barriers were calculated to differ by 0.65 eV or more, the measured difference was typically a third of that, so a ranking of metals is the calculation's, and may not hold in real contacts. The 25 electron barriers that were calculated at 0.6 eV or less, with 1.5 eV or more for holes, were 0.5 eV too low on average. About a fifth of the library was added after this comparison: most of its magnets, ordered alloys and semimetals, every crystal of over 24 atoms, and those with Pr, Nd or a noble gas. Eleven electron barriers with those metals, seven of them Cr's, were then 0.77 eV off, or 0.43 without Cr on BN, which was 2.2 eV too low. Three more were stopped unfinished.", "properties": {"electron barrier": {"bar": "missed, with an error in a change of substrate of 0.63 eV, against a bar of 0.40 and 1.31 for predicting no change", "least_change_taken_as_resolved": "0.65 eV"}, "hole barrier": {"bar": "missed, with an error in a change of substrate of 0.80 eV, against a bar of 0.40 and 1.71 for predicting no change", "least_change_taken_as_resolved": "0.8 eV"}}, "failed": {"a barrier's change between two metals on one substrate": "an error of 0.44 eV, against a bar of 0.40 and 0.38 for predicting no change", "work of separation": "an error in a change of 1.04 J/m², against a bar of 0.45 and 0.54 for predicting no change"}}, "known_limit": "Against measurements of liquid metals on crystals with a gap, this method's works of separation did worse than predicting no change. They are those of ideal, clean faces, and can be many times the measured ones, above all on diamond, SiC and nitrides. Our DFT code often warns that a k-mesh, which is shifted off Γ, lacks the crystal's symmetry. For 107 bulk crystals with that warning, the HSE06 gaps were within 0.1 eV of VASP's. Its effect on the slabs is untested.", "warnings": ["Nothing tests how far the two crystals would react in time, or whether this interface could be grown. Other faces, endings or oxygen contents can give very different values."], "caution": "Some of these results are doubtful; see the notes after them.", "substrate": {"formula": "Li3Sb", "space_group": "Fm-3m", "lattice_lengths_A": [6.526, 6.526, 6.526], "face": "(111)", "cells_in_the_ending": 2, "outer_planes_before_relaxing": "Li, Li₂ at 0.9 Å, Sb₂ at 1.9 Å, Li₂ at 2.8 Å", "on_the_relaxed_bare_face": "each element's outermost atom lies at a depth of 0.0 Å for Li and 1.2 Å for Sb", "hse06_gap_eV": 1.03, "r2scan_rvv10_gap_without_spin_orbit_coupling_eV": 1.08, "spin_orbit_coupling_included": true, "bare_ionisation_energy_eV": 3.14, "bare_electron_affinity_eV": 2.12}, "film": {"formula": "Mo2C", "space_group": "Pbcn", "lattice_lengths_A": [4.721, 6.046, 5.207], "face": "(010)", "cells_in_the_ending": 1, "outer_planes_before_relaxing": "Mo₂C, Mo₂C at 1.5 Å", "on_the_relaxed_bare_face": "each element's outermost atom lies at a depth of 0.0 Å for C and 0.3 Å for Mo", "note": "The lattice lengths are the unstrained crystal's, and the bare levels the strained film's.", "bare_work_function_eV": 4.21}, "fit": "3 cells of Mo₂C(010) on 4 of Li₃Sb(111), with [100] along [1-10], in 73.8 Å² and 168 atoms; the film is strained by +2.3% and −2.3% in the plane and +0.2% along its normal", "values": {"electron_barrier_eV": 0.68, "hole_barrier_eV": 0.35, "work_of_separation_J_per_m2": 1.89, "shortest_distance_across_A": 1.93, "interface_dipole_eV": 1.42}, "standard_errors": {}, "definitions": {"electron_barrier_eV": "The substrate's conduction edge less the Fermi level.", "hole_barrier_eV": "The Fermi level less the substrate's valence edge.", "work_of_separation_J_per_m2": "The energy to part the interface into two relaxed slabs, with the film still strained.", "shortest_distance_across_A": "The shortest distance between an atom of the substrate and one of the film.", "interface_dipole_eV": "How far joining raises the film's levels against the substrate's, from where a common vacuum level puts them."}, "search": ["the learned potential PET-MAD, with D3's dispersion, relaxed 32 placings of 2 pairs of endings, and has a work of separation of 2.16 J/m² for this one", "Li₃Sb(111) is made neutral by a partly filled outer plane, and ends, before relaxing and in 2 cells of its face, in Li, Li₂ at 0.9 Å, Sb₂ at 1.9 Å, Li₂ at 2.8 Å", "Mo₂C ends, before relaxing and in one cell of its face, in Mo₂C, Mo₂C at 1.5 Å"], "other_endings": ["in the same DFT with Mo₂C ending in another arrangement of the same planes, which ranks 0.13 J/m² behind: electron barrier 0.55 eV, hole barrier 0.48 eV, dipole +1.81 eV and work of separation 2.00 J/m², with a bare work function of 4.48 eV for Mo₂C and C–Li nearest across (its joined cell's furthest atom, of Li, moved 1.66 Å; less sure, for a rearranged joined cell)"], "bonding": "shortest distance across 1.93 Å (C–Li, the film's atom first); contacts within 1.17 times their covalent radii and 0.7 Å of both atoms' shortest: C–Li 8.1 per nm² at 1.93–2.20 Å, Mo–Li 6.8 per nm² at 2.66–2.87 Å, Mo–Sb 6.8 per nm² at 2.92–3.10 Å", "structure": {"cell_A": [[-2.307, 3.996, 0.0], [-13.843, -7.992, 0.0], [0.0, 0.0, 48.0]], "symbols": "Li Li Li Sb Sb Li Li Li Li Li Li Sb Sb Li Li Li Li Li Li Sb Sb Li Li Li Li Li Li Sb Sb Li Li Li Li Li Li Sb Sb Li Li Li Li Li Li Sb Sb Li Li Li Li Li Li Sb Sb Li Li Li Li Li Li Sb Sb Li Li Li Li Li Li Sb Sb Li Li Li Li Li Li Sb Sb Li Li Li Li Li Li Sb Sb Li Li Li Li Li Li Sb Sb Li Li Li C Mo Mo Mo Mo C C Mo Mo Mo Mo C C Mo Mo Mo Mo C C Mo Mo Mo Mo C C Mo Mo Mo Mo C C Mo Mo Mo Mo C C Mo Mo Mo Mo C C Mo Mo Mo Mo C C Mo Mo Mo Mo C C Mo Mo Mo Mo C C Mo Mo Mo Mo C C Mo Mo Mo Mo C", "substrate_atoms": 96, "positions_from_the_learned_potential_A": [[-2.32, 3.98, 7.27], [-6.78, 1.41, 7.69], [-2.48, 1.23, 7.8], [-4.56, 2.69, 8.68], [-7.0, -1.38, 8.42], [-16.14, -3.99, 9.7], [-4.65, -0.03, 9.3], [-6.81, 1.38, 10.56], [-2.4, 1.27, 10.5], [-4.59, 2.67, 11.47], [-6.93, -1.35, 11.37], [-0.0, 0.0, 12.37], [-4.61, 0.0, 12.37], [-4.61, -2.66, 13.31], [-2.31, 1.33, 13.31], [-2.31, -1.33, 14.26], [-6.92, -1.33, 14.26], [-0.0, 0.0, 15.2], [-4.61, 0.0, 15.2], [-4.61, -2.66, 16.14], [-2.31, 1.33, 16.14], [-2.31, -1.33, 17.08], [-6.92, -1.33, 17.08], [-0.0, 0.0, 18.02], [-4.61, 0.0, 18.02], [-4.61, -2.66, 18.97], [-2.31, 1.33, 18.97], [-2.31, -1.33, 19.91], [-6.92, -1.33, 19.91], [-0.0, 0.0, 20.85], [-4.61, 0.0, 20.85], [-6.92, 1.33, 21.79], [-2.31, 1.33, 21.79], [-2.31, -1.33, 22.73], [-6.92, -1.33, 22.73], [-2.27, 3.89, 23.65], [-4.66, 0.04, 23.76], [-4.69, -2.57, 24.68], [-2.23, 1.21, 24.57], [-4.38, 2.58, 25.44], [-7.34, -1.12, 25.59], [-15.49, -4.6, 27.07], [-4.7, -0.15, 26.55], [-7.09, 1.02, 27.65], [-1.79, 0.53, 27.35], [-3.52, 1.8, 28.74], [-7.77, -1.33, 28.57], [-3.59, -1.05, 28.68], [-9.24, -0.01, 7.27], [-13.7, -2.59, 7.69], [-9.4, -2.77, 7.8], [-11.48, -1.31, 8.68], [-13.92, -5.37, 8.42], [-9.22, 0.0, 9.7], [-11.58, -4.03, 9.3], [-13.73, -2.62, 10.56], [-9.32, -2.72, 10.5], [-11.51, -1.32, 11.47], [-13.86, -5.34, 11.37], [-6.92, -4.0, 12.37], [-11.54, -4.0, 12.37], [-11.54, -6.66, 13.31], [-9.23, -2.66, 13.31], [-9.23, -5.33, 14.26], [-13.84, -5.33, 14.26], [-6.92, -4.0, 15.2], [-11.54, -4.0, 15.2], [-11.54, -6.66, 16.14], [-9.23, -2.66, 16.14], [-9.23, -5.33, 17.08], [-13.84, -5.33, 17.08], [-6.92, -4.0, 18.02], [-11.54, -4.0, 18.02], [-11.54, -6.66, 18.97], [-9.23, -2.66, 18.97], [-9.23, -5.33, 19.91], [-13.84, -5.33, 19.91], [-6.92, -4.0, 20.85], [-11.54, -4.0, 20.85], [-11.54, -6.66, 21.79], [-9.23, -2.66, 21.79], [-9.23, -5.33, 22.73], [-13.84, -5.33, 22.73], [-6.98, -3.9, 23.68], [-11.52, -4.04, 23.5], [-13.75, -2.75, 24.5], [-9.43, -2.55, 24.5], [-9.45, -5.01, 25.72], [-13.7, -6.16, 25.71], [-7.19, -3.71, 26.49], [-11.81, -3.82, 26.12], [-11.43, -6.26, 27.25], [-9.77, -2.36, 27.2], [-8.62, -4.23, 28.66], [-13.49, -6.58, 28.75], [-12.34, -3.89, 28.63], [-11.7, -1.88, 40.73], [-13.25, -6.69, 40.41], [-12.46, -3.72, 40.41], [-10.28, -2.49, 39.19], [-10.81, -5.26, 39.19], [-14.01, -3.21, 39.21], [-10.55, -3.88, 37.61], [-12.68, -3.74, 37.61], [-13.03, -6.68, 37.61], [-10.75, -5.35, 36.14], [-10.35, -2.4, 36.15], [-12.86, -5.21, 36.13], [-11.68, -1.88, 34.6], [-13.09, -6.63, 34.59], [-12.61, -3.77, 34.59], [-10.32, -2.5, 33.13], [-10.74, -5.29, 33.14], [-13.99, -3.19, 33.14], [-10.54, -3.93, 31.48], [-12.64, -3.67, 31.56], [-13.07, -6.69, 31.62], [-10.93, -5.53, 30.21], [-10.15, -2.39, 30.18], [-12.95, -5.18, 30.11], [-7.08, 0.79, 40.73], [-8.64, -4.03, 40.41], [-7.84, -1.05, 40.41], [-5.67, 0.17, 39.19], [-6.19, -2.6, 39.19], [-9.39, -0.54, 39.21], [-5.93, -1.21, 37.61], [-8.06, -1.08, 37.61], [-8.42, -4.02, 37.61], [-6.14, -2.69, 36.14], [-5.73, 0.27, 36.15], [-8.24, -2.55, 36.13], [-7.09, 0.77, 34.61], [-8.45, -3.98, 34.56], [-8.01, -1.13, 34.57], [-5.73, 0.2, 33.13], [-6.14, -2.66, 33.13], [-9.39, -0.58, 33.09], [-5.93, -1.23, 31.5], [-8.03, -1.07, 31.54], [-8.43, -4.18, 31.51], [-6.17, -2.84, 30.24], [-5.67, 0.38, 30.23], [-8.15, -2.66, 30.07], [-2.47, 3.45, 40.73], [-4.02, -1.37, 40.41], [-3.23, 1.61, 40.41], [-14.9, -5.16, 39.19], [-1.58, 0.07, 39.19], [-4.78, 2.12, 39.21], [-1.32, 1.45, 37.61], [-3.45, 1.59, 37.61], [-3.8, -1.35, 37.61], [-1.52, -0.02, 36.14], [-14.96, -5.06, 36.15], [-3.63, 0.12, 36.13], [-2.48, 3.46, 34.63], [-3.88, -1.31, 34.57], [-3.41, 1.56, 34.59], [-14.93, -5.09, 33.19], [-1.57, 0.06, 33.2], [-4.81, 2.13, 33.13], [-1.35, 1.49, 31.62], [-3.46, 1.71, 31.58], [-3.82, -1.38, 31.54], [-1.64, 0.02, 30.27], [-14.94, -4.9, 30.37], [-3.68, 0.23, 30.13]], "relaxed_positions_A": [[-2.32, 3.98, 7.27], [-6.78, 1.41, 7.69], [-2.48, 1.23, 7.8], [-4.56, 2.69, 8.68], [-7.0, -1.38, 8.42], [-16.14, -3.99, 9.7], [-4.65, -0.03, 9.3], [-6.81, 1.38, 10.56], [-2.4, 1.27, 10.5], [-4.59, 2.67, 11.47], [-6.93, -1.35, 11.37], [0.0, 0.0, 12.37], [-4.61, 0.0, 12.37], [-4.61, -2.66, 13.31], [-2.31, 1.33, 13.31], [-2.31, -1.33, 14.26], [-6.92, -1.33, 14.26], [0.0, 0.0, 15.2], [-4.61, 0.0, 15.2], [-4.61, -2.66, 16.14], [-2.31, 1.33, 16.14], [-2.31, -1.33, 17.08], [-6.92, -1.33, 17.08], [0.0, 0.0, 18.02], [-4.61, 0.0, 18.02], [-4.61, -2.66, 18.97], [-2.31, 1.33, 18.97], [-2.31, -1.33, 19.91], [-6.92, -1.33, 19.91], [0.0, 0.0, 20.85], [-4.61, 0.0, 20.85], [-6.92, 1.33, 21.79], [-2.31, 1.33, 21.79], [-2.31, -1.33, 22.73], [-6.92, -1.33, 22.73], [-2.27, 3.88, 23.67], [-4.66, 0.04, 23.78], [-4.69, -2.58, 24.71], [-2.23, 1.2, 24.56], [-4.37, 2.59, 25.47], [-7.33, -1.16, 25.59], [-15.52, -4.59, 27.12], [-4.72, -0.12, 26.61], [-7.13, 1.05, 27.71], [-1.82, 0.55, 27.38], [-3.54, 1.81, 28.76], [-7.7, -1.38, 28.53], [-3.57, -1.02, 28.67], [-9.24, -0.01, 7.27], [-13.7, -2.59, 7.69], [-9.4, -2.77, 7.8], [-11.48, -1.31, 8.68], [-13.92, -5.37, 8.42], [-9.22, 0.0, 9.7], [-11.58, -4.03, 9.3], [-13.73, -2.62, 10.56], [-9.32, -2.72, 10.5], [-11.51, -1.32, 11.47], [-13.86, -5.34, 11.37], [-6.92, -4.0, 12.37], [-11.54, -4.0, 12.37], [-11.54, -6.66, 13.31], [-9.23, -2.66, 13.31], [-9.23, -5.33, 14.26], [-13.84, -5.33, 14.26], [-6.92, -4.0, 15.2], [-11.54, -4.0, 15.2], [-11.54, -6.66, 16.14], [-9.23, -2.66, 16.14], [-9.23, -5.33, 17.08], [-13.84, -5.33, 17.08], [-6.92, -4.0, 18.02], [-11.54, -4.0, 18.02], [-11.54, -6.66, 18.97], [-9.23, -2.66, 18.97], [-9.23, -5.33, 19.91], [-13.84, -5.33, 19.91], [-6.92, -4.0, 20.85], [-11.54, -4.0, 20.85], [-11.54, -6.66, 21.79], [-9.23, -2.66, 21.79], [-9.23, -5.33, 22.73], [-13.84, -5.33, 22.73], [-6.97, -3.9, 23.7], [-11.52, -4.05, 23.51], [-13.76, -2.73, 24.5], [-9.44, -2.56, 24.52], [-9.45, -5.05, 25.75], [-13.72, -6.17, 25.75], [-7.19, -3.74, 26.52], [-11.81, -3.84, 26.13], [-11.43, -6.27, 27.3], [-9.78, -2.38, 27.25], [-8.66, -4.28, 28.68], [-13.5, -6.55, 28.76], [-12.23, -3.85, 28.64], [-11.7, -1.87, 40.79], [-13.25, -6.69, 40.47], [-12.46, -3.72, 40.47], [-10.28, -2.49, 39.24], [-10.81, -5.26, 39.25], [-14.01, -3.21, 39.27], [-10.55, -3.88, 37.66], [-12.68, -3.74, 37.67], [-13.03, -6.68, 37.66], [-10.75, -5.35, 36.2], [-10.35, -2.39, 36.2], [-12.86, -5.21, 36.19], [-11.69, -1.88, 34.64], [-13.07, -6.63, 34.65], [-12.62, -3.77, 34.65], [-10.32, -2.51, 33.17], [-10.76, -5.27, 33.19], [-13.99, -3.2, 33.16], [-10.52, -3.94, 31.53], [-12.64, -3.65, 31.58], [-13.04, -6.67, 31.64], [-10.92, -5.51, 30.26], [-10.16, -2.41, 30.23], [-12.96, -5.14, 30.13], [-7.08, 0.79, 40.79], [-8.64, -4.03, 40.47], [-7.84, -1.05, 40.47], [-5.67, 0.18, 39.24], [-6.19, -2.59, 39.25], [-9.39, -0.54, 39.27], [-5.93, -1.21, 37.66], [-8.06, -1.07, 37.67], [-8.42, -4.01, 37.66], [-6.14, -2.68, 36.2], [-5.73, 0.27, 36.2], [-8.24, -2.54, 36.19], [-7.09, 0.78, 34.64], [-8.45, -3.99, 34.64], [-8.02, -1.12, 34.64], [-5.72, 0.19, 33.18], [-6.15, -2.62, 33.19], [-9.39, -0.57, 33.13], [-5.93, -1.22, 31.56], [-8.05, -1.07, 31.56], [-8.41, -4.17, 31.54], [-6.15, -2.83, 30.31], [-5.69, 0.37, 30.28], [-8.14, -2.66, 30.07], [-2.47, 3.45, 40.79], [-4.02, -1.36, 40.47], [-3.23, 1.61, 40.47], [-14.9, -5.15, 39.24], [-1.58, 0.07, 39.25], [-4.78, 2.12, 39.27], [-1.32, 1.45, 37.66], [-3.45, 1.59, 37.67], [-3.8, -1.35, 37.66], [-1.52, -0.02, 36.2], [-14.96, -5.06, 36.2], [-3.63, 0.12, 36.19], [-2.49, 3.46, 34.65], [-3.87, -1.31, 34.64], [-3.42, 1.56, 34.65], [-14.93, -5.11, 33.24], [-1.58, 0.09, 33.23], [-4.81, 2.14, 33.16], [-1.35, 1.5, 31.65], [-3.47, 1.71, 31.6], [-3.81, -1.37, 31.56], [-1.62, 0.04, 30.31], [-14.95, -4.89, 30.41], [-3.68, 0.22, 30.14]], "largest_force_eV_per_A": 0.042}, "notes_on_the_results": {"warnings": ["Li₃Sb's bare levels, and so the dipole, are those of its partly filled plane, and may be far from a real surface's. So may the line-up, where the crystals hardly bond.", "The joined cell has rearranged, moving an atom of Li in Li₃Sb by 1.6 Å, and another search could end elsewhere.", "The comparison with measurements ranked the pairs of endings by their works of separation less the learned potential's costs of cutting their faces, and wasn't repeated with this ranking."]}, "run_times": ["structure search with the learned potential PET-MAD and D3 (168 atoms): 369 s on 16 vCPUs (AMD EPYC).", "r²SCAN+rVV10 potentials and edges of a bulk crystal in our DFT code (4 atoms): 6 s on 16 vCPUs (AMD EPYC).", "HSE06 band edges of a bulk crystal in our DFT code (4 atoms): 6 s on 16 vCPUs (AMD EPYC).", "r²SCAN+rVV10 relaxation of a slab in our DFT code, 5 runs (72 to 168 atoms): 70 to 570 s each on 16 vCPUs (AMD EPYC, Intel Xeon).", "r²SCAN+rVV10 single point of a slab in our DFT code, 5 runs (72 to 168 atoms): 45 to 305 s each on 16 vCPUs (AMD EPYC, Intel Xeon).", "r²SCAN+rVV10 single points of two or three slabs that differ in their far faces, for the ranking, in our DFT code (24 to 36 atoms): 116 s on 16 vCPUs (Intel Xeon).", "HSE06 band edges of Li₃Sb, at listed points and over the zone, in our DFT code (4 atoms): 6 s on 16 vCPUs (Intel Xeon)."]}